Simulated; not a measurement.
{"formula": "CaTi(PO4)2", "space_group": "C2/c", "property": "effective masses", "method": {"name": "r²SCAN without spin–orbit coupling or phonons, as the bare bands' conductivity masses, averaged over each edge's carriers at 300 K", "program": "The DFT code and BoltzTraP2 26.3.1"}, "notes": ["A carrier's mass is the harmonic mean over directions.", "The distance to the next band is the least at one k-point, among the states within 0.1 eV of the edge.", "Values are capped at 50 mₑ. A heavier mass is only rough, and the interpolation's noise can make it far too light.", "Coordinates of k are in the reciprocal axes of the conventional cell.", "The remaining notes are on the crystal's structure and ground state.", "In a wide-gap oxide of Ti, V, Nb, Ta, Mo or W, the gap in r²SCAN is typically 0 to 15% below the measured edge of absorption, by our tests."], "caution": "Some of these results are doubtful; see the notes after them.", "structure": {"cell": {"a": 15.896, "b": 5.19, "c": 7.981, "beta": 117.79}, "sites": [["Ca", "4e", 0, 0.6664, 0.25], ["Ti", "4c", 0.25, 0.25, 0], ["P", "8f", 0.1371, 0.2339, 0.2511], ["O", "8f", 0.0405, 0.2819, 0.0874], ["O", "8f", 0.1385, 0.0269, 0.8477], ["O", "8f", 0.16, 0.4576, 0.3968], ["O", "8f", 0.2181, 0.2265, 0.1979]], "relaxed_in": "r²SCAN", "starting_structure": "a guess, made by putting other elements into another crystal's structure, and relaxing or resizing it with learned potentials"}, "values": {"electron_mass_mₑ": 4.8, "electron_masses_by_direction_mₑ": {"along b": 1.7, "at 13° from the normal to the bc plane": 40, "at 13° from c": "over 50"}, "electron_density_of_states_mass_mₑ": 11, "effective_density_of_conduction_states_at_300_K_per_cm3": 9.3e+20, "conduction_bottom_at": "Γ", "distance_to_the_next_conduction_band_eV": 0.0, "hole_mass_mₑ": 5.6, "hole_masses_by_direction_mₑ": {"along b": 3.4, "at 24° from the normal to the ab plane": 4.9, "at 4° from [10−1]": 26}, "hole_density_of_states_mass_mₑ": 8.1, "effective_density_of_valence_states_at_300_K_per_cm3": 5.7e+20, "valence_top_at": "zone-boundary point k = (1, 0, 0)", "distance_to_the_next_valence_band_eV": 0.0}, "ground_state": {"method": "r²SCAN", "program": "dft", "energy_above_hull_meV_per_atom": 5, "magnetic_order": "none"}, "notes_on_the_results": {"notes": ["The conduction band comes within 0.02 eV of its bottom at the zone-boundary point k = (1, 0, 0) too.", "Electrons, whose edge lies at Γ: 1.69 mₑ along b, 39.7 at 13° from the normal to the bc plane and 80 at 13° from c, with a harmonic mean of 4.77. Their band comes within 0.02 eV of that edge at the zone-boundary point k = (1, 0, 0), where the gap counts as direct. Their density-of-states mass, with all bands and valleys, is 11.1 mₑ. At the edge's own wavevector, the next band lies 0.02 eV higher. Among the states within 0.1 eV of the edge, that vertical distance falls to zero."], "on_the_method": {"known_error": "We have no test on bands as narrow as its electrons' and holes', whose masses depend strongly on the functional, and whose real carriers often hop as small polarons."}}, "run_times": {"this_property": ["r²SCAN single point with band energies, 5 runs (24 atoms, 36 k-points): from 10 s (bands at 59 k-points) to 21 s (bands at 320 k-points) on 16 vCPUs (AMD EPYC), summing to 82 s.", "BoltzTraP2, band interpolation and Boltzmann transport (24 atoms, 10 bands, 396 irreducible k-points): 8 s on 4 vCPUs (AMD EPYC).", "Together these used 22 vCPU-minutes."]}}